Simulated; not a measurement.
{"formula": "Eu3TaO6", "space_group": "R-3", "property": "band gap", "method": {"name": "HSE06, without phonons or spin–orbit coupling", "program": "dft", "known_error": "In our tests HSE06 and r²SCAN disagreed on which magnets are half-metals, as on Co₂MnSi and Co₂FeSi, and we have no test of one spin's gap against measurement."}, "notes": ["HSE06 exaggerates a metal's splitting of the spins, and can make a half-metal of one that really has no such gap, or no moments.", "The calculation keeps the crystal's symmetry, so it could miss a gap that needs orbitals or charges to order, or atoms to pair.", "The remaining notes are on the crystal's structure and ground state.", "r²SCAN can make the volume of a compound of divalent Eu 5% too small.", "r²SCAN can choose the wrong magnetic order in a metal."], "caution": "The crystal's structure or ground state is in some doubt; see the notes after the results.", "values": {"band_gap_eV": 0.0, "gap_of_one_spin_eV": 5.89}, "structure": {"cell": {"a": 9.738, "c": 11.329}, "sites": [["Eu", "18f", 0.0401, 0.2686, 0.2066], ["Ta", "3a", 0, 0, 0], ["Ta", "3b", 0, 0, 0.5], ["O", "18f", 0.0261, 0.1765, 0.8944], ["O", "18f", 0.0281, 0.1874, 0.4053]], "relaxed_in": "r²SCAN", "starting_structure": "a guess, made by putting other elements into another crystal's structure, and relaxing or resizing it with learned potentials"}, "ground_state": {"method": "r²SCAN", "program": "dft", "energy_above_hull_meV_per_atom": 0, "band_gap_eV": 0.0, "band_gap_with_spin_orbit_eV": 0.0, "magnetic_order": "ferromagnetic"}, "notes_on_the_results": {"notes": ["It is a half-metal in HSE06: the minority spin has a gap of 5.89 eV, with the Fermi level about 3.7 eV above the gap's lower edge.", "In r²SCAN it is a half-metal too.", "The remaining notes are on the crystal's structure and ground state.", "r²SCAN puts europium's filled 4f states too high, which often closes a gap, and then makes its magnetic order unreliable. In that functional the crystal's electrons nearly fill whole bands, so the real one may well be a semiconductor."]}, "run_times": {"this_property": ["HSE06 single point with band energies (20 atoms, 54 k-points, bands at 10 k-points, spin-polarised): 34 min on 16 vCPUs (Intel Xeon).", "HSE06 single point with band energies (20 atoms, 54 k-points, bands at 10 k-points, spin-polarised): 8.3 min on 32 vCPUs (Intel Xeon).", "PBEsol+U single point (20 atoms, 3×3×3 k-mesh, spin-polarised): 75 s on 4 vCPUs (Intel Xeon).", "PBEsol+U search for the lowest filling of the orbitals (20 atoms, 3×3×3 k-mesh, spin-polarised, light settings): 4.8 min on 4 vCPUs (Intel Xeon).", "PBEsol+U single point (20 atoms, 3×3×3 k-mesh, spin-polarised): 20 s on 4 vCPUs (Intel Xeon).", "Together these used 14 vCPU-hours."]}}